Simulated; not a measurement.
{"formula": "Ba5Sn2P6", "space_group": "Pbam", "property": "effective masses", "method": {"name": "r²SCAN+rVV10 without spin–orbit coupling or phonons, as the bare bands' conductivity masses, averaged over each edge's carriers at 300 K", "program": "The DFT code and BoltzTraP2 26.3.1"}, "notes": ["A carrier's mass is the harmonic mean over directions.", "The distance to the next band is the least at one k-point, among the states within 0.1 eV of the edge."], "caution": "Some of these results are doubtful; see the notes after them.", "structure": {"cell": {"a": 12.812, "b": 14.532, "c": 4.243}, "sites": [["Ba", "2a", 0, 0, 0], ["Ba", "4g", 0.1182, 0.2385, 0], ["Ba", "4g", 0.1241, 0.5707, 0], ["Sn", "4h", 0.2188, 0.8991, 0.5], ["P", "4g", 0.1426, 0.8128, 0], ["P", "4h", 0.085, 0.3971, 0.5], ["P", "4h", 0.1753, 0.0695, 0.5]], "relaxed_in": "r²SCAN+rVV10", "starting_structure": "a guess, made by putting other elements into another crystal's structure, and relaxing or resizing it with learned potentials"}, "values": {"electron_mass_mₑ": 0.27, "electron_masses_by_direction_mₑ": {"along c": 0.15, "along b": 0.36, "along a": 0.51}, "electron_density_of_states_mass_mₑ": 0.27, "effective_density_of_conduction_states_at_300_K_per_cm3": 3.5e+18, "conduction_bottom_at": "Γ", "distance_to_the_next_conduction_band_eV": 0.27, "hole_mass_mₑ": 0.69, "hole_masses_by_direction_mₑ": {"along c": 0.26, "along b": 4.0, "along a": 4.6}, "hole_density_of_states_mass_mₑ": 2.1, "effective_density_of_valence_states_at_300_K_per_cm3": 7.6e+19, "valence_top_at": "Γ", "distance_to_the_next_valence_band_eV": 0.0}, "ground_state": {"method": "r²SCAN+rVV10", "program": "dft", "energy_above_hull_meV_per_atom": 8, "magnetic_order": "none"}, "notes_on_the_results": {"notes": ["The gap of these bands, 0.43 eV, is well under HSE06's with spin–orbit coupling, 0.78, so a light band's mass is probably too light.", "The remaining notes are on the crystal's structure and ground state.", "In r²SCAN+rVV10, a gap as narrow as this crystal's is often half the real one, or less."], "on_the_method": {"known_error": "These bands' gap is far from HSE06's, which our tests don't cover, and a light band's mass can then be off by a factor of two or more."}}, "run_times": {"this_property": ["r²SCAN+rVV10 single point with band energies, 7 runs (26 atoms, 32 k-points): from 12 s (bands at 1 k-point) to 82 s (bands at 320 k-points) on 16 vCPUs (AMD EPYC), summing to 5.8 min.", "BoltzTraP2, band interpolation and Boltzmann transport (26 atoms, 11 bands, 560 irreducible k-points): 10 s on 4 vCPUs (AMD EPYC).", "Together these used 94 vCPU-minutes."]}}